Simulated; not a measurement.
{"material": "Fm-3m Pd(100) on P6₃/mmc LaSeF(10-10)", "family": "metals on semiconductors and insulators", "design": {"substrate": "LaSeF", "film": "Pd", "fit": 1}, "method": "One abrupt interface between two stoichiometric slabs in vacuum, at 0 K, with the film strained to the substrate. Indices are on the axes of each space group's standard setting. Each crystal was relaxed beforehand in r²SCAN+rVV10 in VASP. The learned potential PET-MAD ranked its faces and endings, and with D3 chose the arrangement, and but for magnetic metals and some other magnets set the film's thinning and inner displacements and each slab's far face, which DFT holds as they are. r²SCAN+rVV10 in our DFT code (PAW, 480 eV, dipole correction) relaxed up to 6 Å on each side of the interface, and the same atoms of each slab alone, for up to three pairs of endings. The values are those of the pair with the highest work of separation less the cost of its two cuts, which is the potential's less what the bare slabs gain in DFT. Band edges are those of the unstrained bulk crystals in HSE06, plus any spin–orbit shift from r²SCAN in VASP, lined up by the atoms' potentials in each slab's middle, and followed to the interface along any field there.", "check_against_measurements": {"summary": "The barriers were compared with published measurements on 249 pairs, whatever face was measured and with a pair's two barriers related by its measured gap, and were 0.45 eV off for electrons and 0.53 for holes (root mean square), with the largest misses on wide gaps. Their differences between two substrates under one metal beat predicting none, though for electrons only narrowly without the gaps of over 5 eV, but those between two metals on one substrate didn't: they were 0.44 eV off against 0.38, though 70% of those measured at 0.2 eV or more had the right sign. The works were compared with those of 62 pairs, mostly from liquid drops on ceramics or glass and then raised by 28% (the median by which the solid metals' calculated surface energies exceed their liquids' measured surface tensions), and were 0.76 J/m² too high on average, most of all on nitrides, SiC and diamond, and their differences were worse than predicting none (1.04 against 0.54 J/m²). The dipole is unchecked. Where two metals' barriers were calculated to differ by 0.65 eV or more, the measured difference was typically a third of that, so a ranking of metals is the calculation's, and may not hold in real contacts. The 25 electron barriers that were calculated at 0.6 eV or less, with 1.5 eV or more for holes, were 0.5 eV too low on average. About a fifth of the library was added after this comparison: most of its magnets, ordered alloys and semimetals, every crystal of over 24 atoms, and those with Pr, Nd or a noble gas. Eleven electron barriers with those metals, seven of them Cr's, were then 0.77 eV off, or 0.43 without Cr on BN, which was 2.2 eV too low. Three more were stopped unfinished.", "properties": {"electron barrier": {"bar": "missed, with an error in a change of substrate of 0.63 eV, against a bar of 0.40 and 1.31 for predicting no change", "least_change_taken_as_resolved": "0.65 eV"}, "hole barrier": {"bar": "missed, with an error in a change of substrate of 0.80 eV, against a bar of 0.40 and 1.71 for predicting no change", "least_change_taken_as_resolved": "0.8 eV"}}, "failed": {"a barrier's change between two metals on one substrate": "an error of 0.44 eV, against a bar of 0.40 and 0.38 for predicting no change", "work of separation": "an error in a change of 1.04 J/m², against a bar of 0.45 and 0.54 for predicting no change"}}, "known_limit": "Against measurements of liquid metals on crystals with a gap, this method's works of separation did worse than predicting no change. They are those of ideal, clean faces, and can be many times the measured ones, above all on diamond, SiC and nitrides.", "warnings": ["Nothing tests how far the two crystals would react in time, or whether this interface could be grown. Other faces, endings or oxygen contents can give very different values."], "substrate": {"formula": "LaSeF", "space_group": "P6_3/mmc", "lattice_lengths_A": [4.205, 4.205, 8.193], "face": "(10-10)", "cells_in_the_ending": 1, "outer_planes_before_relaxing": "F, La at 1.2 Å, Se₂ at 2.4 Å", "on_the_relaxed_bare_face": "each element's outermost atom lies at a depth of 0.0 Å for F, 1.2 Å for La and 2.4 Å for Se", "hse06_gap_eV": 2.45, "r2scan_rvv10_gap_without_spin_orbit_coupling_eV": 2.08, "spin_orbit_coupling_included": true, "bare_ionisation_energy_eV": 5.4, "bare_electron_affinity_eV": 2.96}, "film": {"formula": "Pd", "space_group": "Fm-3m", "lattice_lengths_A": [3.897, 3.897, 3.897], "face": "(100)", "cells_in_the_ending": 1, "outer_planes_before_relaxing": "Pd, Pd at 1.9 Å", "note": "The lattice lengths are the unstrained crystal's, and the bare levels the strained film's.", "bare_work_function_eV": 5.16}, "fit": "9 cells of Pd(100) on 2 of LaSeF(10-10), with [01-1] along [0001], in 68.9 Å² and 114 atoms; the film is strained by +1.7% and −0.9% in the plane and −0.5% along its normal", "values": {"electron_barrier_eV": 1.52, "hole_barrier_eV": 0.93, "work_of_separation_J_per_m2": 0.56, "shortest_distance_across_A": 2.28, "interface_dipole_eV": 0.68}, "standard_errors": {}, "definitions": {"electron_barrier_eV": "The substrate's conduction edge less the Fermi level.", "hole_barrier_eV": "The Fermi level less the substrate's valence edge.", "work_of_separation_J_per_m2": "The energy to part the interface into two relaxed slabs, with the film still strained.", "shortest_distance_across_A": "The shortest distance between an atom of the substrate and one of the film.", "interface_dipole_eV": "How far joining raises the film's levels against the substrate's, from where a common vacuum level puts them."}, "search": ["the learned potential PET-MAD, with D3's dispersion, relaxed 32 placings, and has a work of separation of 0.61 J/m² for this one", "LaSeF ends, before relaxing and in one cell of its face, in F, La at 1.2 Å, Se₂ at 2.4 Å"], "other_endings": [], "bonding": "shortest distance across 2.28 Å (Pd–F, the film's atom first); contacts within 1.17 times their covalent radii and 0.7 Å of both atoms' shortest: Pd–F 2.9 per nm² at 2.28–2.29 Å, Pd–La 2.9 per nm² at 3.07–3.19 Å", "structure": {"cell_A": [[0.0, 8.193, 0.0], [-8.411, 0.0, 0.0], [0.0, 0.0, 44.8]], "symbols": "F La Se Se La F La F Se Se La F La F Se Se La F La F Se Se La F La F Se Se La F F La Se Se La F La F Se Se La F La F Se Se La F La F Se Se La F La F Se Se La F Pd Pd Pd Pd Pd Pd Pd Pd Pd Pd Pd Pd Pd Pd Pd Pd Pd Pd Pd Pd Pd Pd Pd Pd Pd Pd Pd Pd Pd Pd Pd Pd Pd Pd Pd Pd Pd Pd Pd Pd Pd Pd Pd Pd Pd Pd Pd Pd Pd Pd Pd Pd Pd Pd", "substrate_atoms": 60, "positions_from_the_learned_potential_A": [[-8.41, 2.05, 7.2], [-2.1, 2.05, 8.41], [-8.41, 8.16, 9.56], [-8.41, 4.13, 9.56], [-2.1, 6.14, 10.76], [-2.1, 2.05, 10.77], [-4.2, 2.05, 11.98], [-4.2, 6.14, 12.0], [-2.11, 8.19, 13.2], [-2.11, 4.1, 13.2], [-0.0, 6.14, 14.41], [-0.0, 2.05, 14.41], [-2.1, 2.05, 15.63], [-2.1, 6.14, 15.63], [-0.0, 0.0, 16.84], [-0.0, 4.1, 16.84], [-2.1, 6.14, 18.05], [-2.1, 2.05, 18.05], [-4.21, 2.05, 19.27], [-4.21, 6.14, 19.27], [-2.11, 0.0, 20.46], [-2.11, 4.09, 20.46], [-8.4, 6.14, 21.7], [-8.4, 2.06, 21.67], [-2.1, 2.05, 22.93], [-2.1, 6.13, 22.86], [-4.2, 0.06, 24.09], [-4.2, 4.02, 24.15], [-2.1, 6.11, 25.23], [-4.17, 6.22, 26.31], [-4.21, 2.05, 7.2], [-6.31, 2.05, 8.41], [-4.2, 8.16, 9.56], [-4.2, 4.13, 9.56], [-6.31, 6.14, 10.76], [-6.31, 2.05, 10.77], [-8.41, 2.05, 11.98], [-8.41, 6.14, 12.0], [-6.31, 8.19, 13.2], [-6.31, 4.1, 13.2], [-4.21, 6.14, 14.41], [-4.21, 2.05, 14.41], [-6.31, 2.05, 15.63], [-6.31, 6.14, 15.63], [-4.21, 0.0, 16.84], [-4.21, 4.1, 16.84], [-6.31, 6.14, 18.05], [-6.31, 2.05, 18.05], [-8.41, 2.05, 19.27], [-8.41, 6.14, 19.27], [-6.31, 0.0, 20.47], [-6.31, 4.09, 20.47], [-4.22, 6.15, 21.7], [-4.21, 2.06, 21.67], [-6.31, 2.05, 22.98], [-6.31, 6.13, 22.88], [-0.01, 0.06, 24.09], [-0.01, 4.02, 24.16], [-6.31, 6.17, 25.3], [-0.03, 6.21, 26.31], [-7.72, 3.62, 37.6], [-0.71, 2.25, 35.7], [-7.72, 3.62, 33.78], [-0.72, 2.25, 31.86], [-7.71, 3.59, 29.96], [-0.68, 2.25, 27.96], [-7.72, 6.35, 37.6], [-0.71, 4.98, 35.7], [-7.72, 6.35, 33.78], [-0.71, 4.99, 31.86], [-7.72, 6.36, 29.94], [-0.73, 4.91, 28.07], [-7.72, 0.89, 37.6], [-0.71, 7.72, 35.7], [-7.72, 0.89, 33.78], [-0.71, 7.72, 31.86], [-7.71, 0.9, 29.94], [-0.72, 7.77, 28.02], [-4.91, 3.62, 37.6], [-6.32, 2.25, 35.7], [-4.91, 3.62, 33.78], [-6.32, 2.25, 31.88], [-4.92, 3.59, 29.96], [-6.31, 2.26, 27.97], [-4.91, 6.35, 37.6], [-6.32, 4.98, 35.7], [-4.91, 6.35, 33.78], [-6.32, 4.99, 31.86], [-4.9, 6.36, 29.94], [-6.31, 4.97, 28.07], [-4.91, 0.89, 37.6], [-6.32, 7.72, 35.7], [-4.91, 0.89, 33.78], [-6.32, 7.72, 31.86], [-4.92, 0.9, 29.94], [-6.31, 7.73, 28.02], [-2.11, 3.62, 37.6], [-3.51, 2.25, 35.7], [-2.11, 3.62, 33.78], [-3.5, 2.25, 31.85], [-2.11, 3.61, 29.92], [-3.53, 2.25, 27.96], [-2.11, 6.35, 37.6], [-3.51, 4.98, 35.7], [-2.11, 6.35, 33.78], [-3.51, 4.99, 31.86], [-2.11, 6.36, 29.94], [-3.49, 4.91, 28.07], [-2.11, 0.89, 37.6], [-3.51, 7.72, 35.7], [-2.11, 0.89, 33.78], [-3.51, 7.72, 31.86], [-2.11, 0.89, 29.9], [-3.49, 7.77, 28.02]], "relaxed_positions_A": [[-8.41, 2.05, 7.2], [-2.1, 2.05, 8.41], [-8.41, 8.16, 9.56], [-8.41, 4.13, 9.56], [-2.1, 6.14, 10.76], [-2.1, 2.05, 10.77], [-4.2, 2.05, 11.98], [-4.2, 6.14, 12.0], [-2.11, 8.19, 13.2], [-2.11, 4.1, 13.2], [0.0, 6.14, 14.41], [0.0, 2.05, 14.41], [-2.1, 2.05, 15.63], [-2.1, 6.14, 15.63], [0.0, 0.0, 16.84], [0.0, 4.1, 16.84], [-2.1, 6.14, 18.05], [-2.1, 2.05, 18.05], [-4.21, 2.05, 19.27], [-4.21, 6.14, 19.27], [-2.1, 0.01, 20.49], [-2.1, 4.09, 20.49], [-8.4, 6.15, 21.69], [-8.41, 2.06, 21.69], [-2.1, 2.06, 22.93], [-2.1, 6.14, 22.86], [-4.21, 0.07, 24.15], [-4.2, 4.04, 24.19], [-2.1, 6.15, 25.2], [-4.16, 6.22, 26.36], [-4.21, 2.05, 7.2], [-6.31, 2.05, 8.41], [-4.2, 8.16, 9.56], [-4.2, 4.13, 9.56], [-6.31, 6.14, 10.76], [-6.31, 2.05, 10.77], [-8.41, 2.05, 11.98], [-8.41, 6.14, 12.0], [-6.31, 8.19, 13.2], [-6.31, 4.1, 13.2], [-4.21, 6.14, 14.41], [-4.21, 2.05, 14.41], [-6.31, 2.05, 15.63], [-6.31, 6.14, 15.63], [-4.21, 0.0, 16.84], [-4.21, 4.1, 16.84], [-6.31, 6.14, 18.05], [-6.31, 2.05, 18.05], [-8.41, 2.05, 19.27], [-8.41, 6.14, 19.27], [-6.31, 0.01, 20.49], [-6.31, 4.09, 20.49], [-4.22, 6.15, 21.69], [-4.21, 2.06, 21.69], [-6.31, 2.06, 22.93], [-6.31, 6.14, 22.9], [-0.0, 0.07, 24.15], [-0.0, 4.04, 24.19], [-6.31, 6.16, 25.28], [-0.05, 6.21, 26.36], [-7.72, 3.59, 37.64], [-0.71, 2.23, 35.74], [-7.72, 3.6, 33.82], [-0.72, 2.23, 31.9], [-7.72, 3.57, 30.0], [-0.68, 2.22, 27.99], [-7.72, 6.33, 37.64], [-0.71, 4.96, 35.74], [-7.72, 6.33, 33.82], [-0.71, 4.96, 31.9], [-7.73, 6.33, 29.98], [-0.73, 4.88, 28.09], [-7.72, 0.86, 37.64], [-0.71, 7.69, 35.74], [-7.72, 0.86, 33.82], [-0.71, 7.69, 31.9], [-7.72, 0.88, 29.99], [-0.72, 7.76, 28.05], [-4.91, 3.59, 37.64], [-6.31, 2.23, 35.74], [-4.91, 3.6, 33.82], [-6.31, 2.22, 31.92], [-4.91, 3.57, 30.0], [-6.31, 2.23, 28.02], [-4.91, 6.33, 37.64], [-6.31, 4.96, 35.74], [-4.91, 6.33, 33.82], [-6.31, 4.96, 31.9], [-4.9, 6.33, 29.98], [-6.31, 4.93, 28.09], [-4.91, 0.86, 37.64], [-6.31, 7.69, 35.74], [-4.91, 0.86, 33.82], [-6.31, 7.69, 31.9], [-4.91, 0.88, 29.99], [-6.31, 7.71, 28.06], [-2.11, 3.59, 37.64], [-3.51, 2.23, 35.74], [-2.11, 3.6, 33.82], [-3.5, 2.23, 31.9], [-2.11, 3.58, 29.96], [-3.53, 2.22, 27.99], [-2.11, 6.33, 37.64], [-3.51, 4.96, 35.74], [-2.11, 6.33, 33.82], [-3.51, 4.96, 31.9], [-2.11, 6.33, 29.97], [-3.49, 4.87, 28.09], [-2.11, 0.86, 37.64], [-3.51, 7.69, 35.74], [-2.11, 0.86, 33.82], [-3.51, 7.69, 31.9], [-2.11, 0.87, 29.95], [-3.5, 7.76, 28.05]], "largest_force_eV_per_A": 0.054}, "run_times": ["structure search with the learned potential PET-MAD and D3 (114 atoms): 112 s on 16 vCPUs (AMD EPYC).", "r²SCAN+rVV10 potentials and edges of a bulk crystal in our DFT code (6 atoms): 6 s on 16 vCPUs (AMD EPYC).", "HSE06 band edges of a bulk crystal in our DFT code (6 atoms): 10 s on 16 vCPUs (AMD EPYC).", "r²SCAN+rVV10 relaxation of a slab in our DFT code, 3 runs (54 to 114 atoms): 56 to 272 s each on 16 vCPUs (AMD EPYC).", "r²SCAN+rVV10 single point of a slab in our DFT code, 3 runs (54 to 114 atoms): 37 to 275 s each on 16 vCPUs (AMD EPYC)."]}